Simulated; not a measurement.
{"formula": "Ca3Al5", "space_group": "P6_3/mmc", "property": "orbital make-up of the electronic states", "method": {"name": "r²SCAN, with Löwdin's projections of the states", "program": "our DFT code", "known_error": "In our tests on 61 crystals, our DFT code and VASP agreed within 0.05 eV on a centre and 1 point on a share nine times in ten, but another choice of orbitals often changes a share by 10 to 60% of itself, and typically moves a centre by 0.1 eV, or by 0.3 for an early metal's d and 0.7 for a metal's p."}, "notes": ["Our DFT code projects the states on free atoms' orbitals, made orthogonal by Löwdin's method, and our own script averages over energy, so counts and shares are approximate.", "A shell's centre is the mean energy of the middle 80% of its filled states, over all its element's atoms, and its marks are the means around their 10% and 90% points. Its count includes its share of the bonds, so a formally empty shell has one too.", "Energies are from the Fermi level, and states are counted down to −17 eV. A shell may have gaps between its marks, so its centre is a mean and needn't be a level. Weight in a distant band can pull a mark far out, and the centre too.", "Densities of states are of both spins, and are converged to about 5%, except beside narrow peaks and in dips. Those at the Fermi level are averaged over about 0.1 eV, so beside a steep edge they take in its tail.", "The rest of the states lies in shells that aren't named, such as most elements' outer s, or in no orbital, as between the atoms. Most metals' empty p shells aren't projected on, so their neighbours' counts and shares take in part of that weight.", "The empty d shell of Ca is projected on for the shares, and not for the counts.", "The d shell of Ca is wide enough to take in part of the neighbours' states, so its weight at the Fermi level can be too high."], "values": {"filled_shells": {"Al 3p": {"electrons_per_atom": 2.6, "centre_eV": -2.54, "lower_mark_eV": -6.4, "upper_mark_eV": -0.6}}, "states_at_the_fermi_level_per_eV_per_atom": 0.31, "mean_states_per_eV_per_atom_in_ranges_from_the_fermi_level": {"−1.5 to 0 eV": 0.5, "−0.3 to 0 eV": 0.4, "0 to 0.3 eV": 0.36, "0 to 1.5 eV": 0.42}, "shares_at_the_fermi_level_percent": {"Al 3p": 54, "Ca 3d": 33, "the rest": 13}, "states_at_the_fermi_level_per_eV_per_atom_of_its_element": {"Ca 3d": 0.28, "Al 3p": 0.27}}, "structure": {"cell": {"a": 5.577, "c": 13.904}, "sites": [["Ca", "2a", 0, 0, 0], ["Ca", "4f", "1/3", "2/3", 0.1274], ["Al", "4f", "1/3", "2/3", 0.5955], ["Al", "6h", 0.8371, 0.6742, 0.25]], "relaxed_in": "r²SCAN", "starting_structure": "a guess, made by putting other elements into another crystal's structure, and relaxing or resizing it with learned potentials"}, "ground_state": {"method": "r²SCAN", "program": "our DFT code", "energy_above_hull_meV_per_atom": 25, "magnetic_order": "none"}, "notes_on_the_results": {"notes": ["Within 1.5 eV of the Fermi level the density of states, per eV and atom and averaged over about 0.1 eV, is highest (0.75) at −1.40 eV. It stays above half of that from −1.78 to −0.78 eV, which reaches beyond those 1.5 eV. Within 1.5 eV of the Fermi level it is lowest (0.31) at the Fermi level."]}, "run_times": {"this_property": ["Our DFT code, r²SCAN single point with density of states, 2 runs (16 atoms, 192 k-points, 980-point k-mesh for the density of states): 12 to 15 s each on 16 vCPUs.", "Of these, the runs added for the analysis of the shells (methods run: r²SCAN) used 3.2 vCPU-minutes.", "Of these, the runs added for the analysis of the Fermi level (methods run: r²SCAN) used 4.0 vCPU-minutes.", "A calculation may also rest on runs that weren't added for it."]}}